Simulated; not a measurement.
{"material": "R-3m LiCoO₂(10-14) on F-43m ZnS(110)", "family": "junctions of semiconductors and insulators", "design": {"substrate": "ZnS", "film": "LiCoO2", "fit": 1}, "method": "One abrupt interface between two stoichiometric slabs in vacuum, at 0 K, with the film strained to the substrate. Indices are on the axes of each space group's standard setting. Each crystal was relaxed beforehand in r²SCAN+rVV10 in VASP. The learned potential PET-MAD ranked its faces and endings, and with D3 chose the arrangement, and but for magnetic metals and some other magnets set the film's thinning and inner displacements and each slab's far face, which DFT holds as they are. r²SCAN+rVV10 in our DFT code (PAW, 480 eV, dipole correction) relaxed up to 6 Å on each side of the interface, and the same atoms of each slab alone, for up to three pairs of endings. The values are those of the pair with the highest work of separation less the cost of its two cuts, which is the potential's less what the bare slabs gain in DFT. Band edges are those of the unstrained bulk crystals in HSE06, plus any spin–orbit shift from r²SCAN in VASP, lined up by the atoms' potentials in each slab's middle, and followed to the interface along any field there.", "check_against_measurements": {"summary": "The valence offsets were compared with published measurements on 103 pairs, whatever face was measured, and the conduction offsets on 40, many of them derived from measured gaps. They were 0.91 and 0.93 eV off (root mean square). Half of the valence offsets were within 0.38 eV, but 19 missed by over 1 eV, and the worst by 3.9 eV. Sorted afterwards, those with a face that is said to be made neutral by a partly filled plane, or with a warning of a field, did no better than predicting no change, and those with a gap of over 6 eV were about 1.2 eV off. The work and the dipole are unchecked. About a fifth of the library was added after this comparison: most of its magnets, ordered alloys and semimetals, every crystal of over 24 atoms, and those with Pr, Nd or a noble gas.", "properties": {"valence offset": {"bar": "missed, with a mean error in a change of 0.92 eV, against a bar of 0.35 and 1.76 for predicting no change", "least_change_taken_as_resolved": "0.95 eV"}, "conduction offset": {"bar": "missed, with a mean error in a change of 0.70 eV, against a bar of 0.35 and 1.42 for predicting no change", "least_change_taken_as_resolved": "0.95 eV"}}}, "known_limit": "Our DFT code often warns that a k-mesh, which is shifted off Γ, lacks the crystal's symmetry. For 107 bulk crystals with that warning, the HSE06 gaps were within 0.1 eV of VASP's. Its effect on the slabs is untested.", "warnings": ["LiCoO₂ is taken to have no magnetic order, and so has no spin here, whether or not r²SCAN would give it a moment.", "Nothing tests how far the two crystals would react in time, or whether this interface could be grown. Other faces, endings or oxygen contents can give very different values."], "substrate": {"formula": "ZnS", "space_group": "F-43m", "lattice_lengths_A": [5.37, 5.37, 5.37], "face": "(110)", "cells_in_the_ending": 1, "outer_planes_before_relaxing": "ZnS, ZnS at 1.9 Å", "on_the_relaxed_bare_face": "each element's outermost atom lies at a depth of 0.0 Å for S and 0.6 Å for Zn", "hse06_gap_eV": 3.4, "r2scan_rvv10_gap_without_spin_orbit_coupling_eV": 2.7, "spin_orbit_coupling_included": true, "bare_ionisation_energy_eV": 6.79, "bare_electron_affinity_eV": 3.39}, "film": {"formula": "LiCoO2", "space_group": "R-3m", "lattice_lengths_A": [2.803, 2.803, 13.86], "face": "(10-14)", "cells_in_the_ending": 1, "outer_planes_before_relaxing": "LiCoO₂, LiCoO₂ at 2.1 Å", "on_the_relaxed_bare_face": "each element's outermost atom lies at a depth of 0.0 Å for O, 0.0 Å for Li and 0.1 Å for Co", "note": "The lattice lengths are the unstrained crystal's, and the bare levels the strained film's.", "hse06_gap_eV": 4.25, "r2scan_rvv10_gap_without_spin_orbit_coupling_eV": 1.92, "spin_orbit_coupling_included": false, "bare_ionisation_energy_eV": 6.38, "bare_electron_affinity_eV": 2.12}, "fit": "4 cells of LiCoO₂(10-14) on 3 of ZnS(110), with [1-210] along [001], in 61.2 Å² and 204 atoms; the film is strained by +1.0% and −4.2% in the plane and +1.1% along its normal", "values": {"valence_offset_eV": -0.19, "conduction_offset_eV": 0.66, "work_of_separation_J_per_m2": 0.57, "shortest_distance_across_A": 2.01, "interface_dipole_eV": -0.6, "alignment": "straddling (type I), with the lower conduction edge in ZnS and the higher valence edge in ZnS"}, "standard_errors": {}, "definitions": {"valence_offset_eV": "The film's valence edge less the substrate's.", "conduction_offset_eV": "The film's conduction edge less the substrate's.", "work_of_separation_J_per_m2": "The energy to part the interface into two relaxed slabs, with the film still strained.", "shortest_distance_across_A": "The shortest distance between an atom of the substrate and one of the film.", "interface_dipole_eV": "How far joining raises the film's levels against the substrate's, from where a common vacuum level puts them."}, "search": ["the learned potential PET-MAD, with D3's dispersion, relaxed 32 placings, and has a work of separation of 0.56 J/m² for this one", "ZnS ends, before relaxing and in one cell of its face, in ZnS, ZnS at 1.9 Å", "LiCoO₂ ends, before relaxing and in one cell of its face, in LiCoO₂, LiCoO₂ at 2.1 Å"], "other_endings": [], "bonding": "shortest distance across 2.01 Å (O–Zn, the film's atom first); contacts within 1.17 times their covalent radii and 0.7 Å of both atoms' shortest: O–Zn 1.6 per nm² at 2.01 Å, Co–S 3.3 per nm² at 2.39–2.40 Å, Li–S 1.6 per nm² at 2.45 Å, Li–Zn 1.6 per nm² at 2.88 Å", "structure": {"cell_A": [[0.0, 5.37, 0.0], [-11.392, 0.0, 0.0], [0.0, 0.0, 50.4]], "symbols": "Zn S Zn S Zn S Zn S Zn S Zn S Zn S Zn S Zn S Zn S Zn S Zn S Zn S Zn S Zn S Zn S Zn S Zn S Zn S Zn S Zn S Zn S Zn S Zn S Zn S Zn S Zn S Zn S Zn S Zn S O Li Co O O Li Co O O Li Co O O Li Co O O Li Co O O Li Co O O Li Co O O Li Co O O Li Co O O Li Co O O Li Co O O Li Co O O Li Co O O Li Co O O Li Co O O Li Co O O Li Co O O Li Co O O Li Co O O Li Co O O Li Co O O Li Co O O Li Co O O Li Co O O Li Co O O Li Co O O Li Co O O Li Co O O Li Co O O Li Co O O Li Co O O Li Co O O Li Co O O Li Co O O Li Co O O Li Co O", "substrate_atoms": 60, "positions_from_the_learned_potential_A": [[-5.7, 3.07, 7.86], [-3.8, 4.12, 7.3], [-7.59, 5.37, 9.24], [-5.7, 1.34, 9.34], [-5.7, 2.7, 11.25], [-7.59, 4.05, 11.2], [-3.8, 5.37, 13.12], [-5.7, 1.34, 13.12], [-5.7, 2.69, 15.01], [-3.8, 4.03, 15.01], [-7.6, 0.0, 16.91], [-5.7, 1.34, 16.91], [-5.7, 2.69, 18.81], [-7.6, 4.03, 18.81], [-7.57, 0.03, 20.65], [-5.67, 1.35, 20.74], [-5.71, 2.7, 22.66], [-7.61, 3.97, 22.48], [-7.69, 0.24, 23.98], [-5.83, 1.34, 24.55], [-1.9, 3.07, 7.86], [-0.0, 4.12, 7.3], [-3.8, 5.37, 9.24], [-1.9, 1.34, 9.34], [-1.9, 2.7, 11.25], [-3.8, 4.05, 11.2], [-0.0, 5.37, 13.12], [-1.9, 1.34, 13.12], [-1.9, 2.69, 15.01], [-0.0, 4.03, 15.01], [-3.8, 0.0, 16.91], [-1.9, 1.34, 16.91], [-1.9, 2.69, 18.81], [-3.8, 4.03, 18.81], [-3.78, 5.34, 20.73], [-1.91, 1.37, 20.76], [-1.84, 2.69, 22.7], [-3.79, 4.01, 22.69], [-3.83, 0.27, 24.3], [-1.82, 1.31, 24.56], [-9.5, 3.07, 7.86], [-7.6, 4.12, 7.3], [-11.39, 5.37, 9.24], [-9.49, 1.34, 9.34], [-9.49, 2.7, 11.25], [-11.39, 4.05, 11.2], [-7.6, 5.37, 13.12], [-9.49, 1.34, 13.12], [-9.49, 2.69, 15.01], [-7.6, 4.03, 15.01], [0.0, 0.0, 16.91], [-9.49, 1.34, 16.91], [-9.49, 2.69, 18.81], [0.0, 4.03, 18.81], [-0.04, 5.37, 20.71], [-9.51, 1.31, 20.65], [-9.56, 2.69, 22.49], [-11.39, 4.06, 22.65], [-11.21, 0.07, 24.52], [-9.45, 1.48, 24.39], [-7.68, 5.29, 43.1], [-9.18, 3.95, 43.1], [-6.41, 3.94, 42.98], [-5.06, 5.29, 42.96], [-6.29, 3.94, 41.15], [-7.88, 5.29, 41.07], [-4.98, 5.29, 41.03], [-9.36, 1.26, 40.91], [-4.92, 5.28, 39.1], [-6.44, 3.95, 39.0], [-9.29, 3.94, 39.0], [-7.96, 5.29, 38.91], [-9.21, 3.94, 37.08], [-5.03, 5.29, 36.99], [-7.88, 5.29, 36.99], [-6.55, 1.26, 36.9], [-7.8, 5.28, 35.07], [-9.32, 3.95, 34.98], [-6.47, 3.94, 34.98], [-5.14, 5.29, 34.89], [-6.4, 3.94, 33.06], [-7.91, 5.29, 32.97], [-5.07, 5.29, 32.97], [-3.74, 1.26, 32.88], [-5.0, 5.29, 31.06], [-6.54, 3.95, 30.99], [-9.37, 3.95, 30.94], [-8.04, 5.29, 30.82], [-9.32, 3.95, 29.01], [-5.11, 5.31, 28.93], [-7.99, 5.3, 28.89], [-6.66, 1.26, 28.78], [-7.86, 5.29, 26.94], [-9.47, 3.89, 26.79], [-6.49, 3.96, 27.02], [-5.19, 5.28, 26.94], [-1.99, 5.29, 43.1], [-3.49, 3.95, 43.1], [-0.72, 3.94, 42.98], [-10.75, 5.29, 42.96], [-0.6, 3.94, 41.15], [-2.18, 5.29, 41.07], [-10.68, 5.29, 41.03], [-3.66, 1.26, 40.91], [-10.62, 5.28, 39.1], [-0.74, 3.95, 39.0], [-3.59, 3.94, 39.0], [-2.26, 5.29, 38.91], [-3.51, 3.94, 37.08], [-10.73, 5.29, 36.99], [-2.18, 5.29, 36.99], [-0.85, 1.26, 36.9], [-2.11, 5.28, 35.07], [-3.62, 3.95, 34.98], [-0.78, 3.94, 34.98], [-10.84, 5.29, 34.89], [-0.7, 3.94, 33.06], [-2.22, 5.29, 32.97], [-10.76, 5.29, 32.97], [-9.43, 1.26, 32.88], [-10.7, 5.29, 31.05], [-0.83, 3.94, 31.02], [-3.66, 3.95, 30.98], [-2.32, 5.29, 30.89], [-3.58, 3.94, 29.09], [-10.82, 5.3, 28.91], [-2.27, 5.29, 28.95], [-0.93, 1.24, 28.76], [-2.3, 5.27, 27.05], [-3.79, 3.93, 27.0], [-0.93, 3.92, 26.96], [-11.09, 5.25, 26.53], [-7.68, 2.6, 43.1], [-9.18, 1.26, 43.1], [-6.41, 1.26, 42.98], [-5.06, 2.6, 42.96], [-6.29, 1.26, 41.15], [-7.88, 2.6, 41.07], [-4.98, 2.6, 41.03], [-9.36, 3.94, 40.91], [-4.92, 2.6, 39.1], [-6.44, 1.26, 39.0], [-9.29, 1.26, 39.0], [-7.96, 2.61, 38.91], [-9.21, 1.26, 37.08], [-5.03, 2.6, 36.99], [-7.88, 2.6, 36.99], [-6.55, 3.95, 36.9], [-7.8, 2.6, 35.07], [-9.32, 1.26, 34.98], [-6.47, 1.26, 34.98], [-5.14, 2.61, 34.89], [-6.4, 1.26, 33.06], [-7.91, 2.6, 32.97], [-5.07, 2.6, 32.97], [-3.74, 3.95, 32.88], [-5.0, 2.6, 31.06], [-6.53, 1.26, 30.96], [-9.37, 1.26, 30.94], [-8.04, 2.6, 30.84], [-9.31, 1.26, 29.01], [-5.11, 2.6, 28.97], [-7.98, 2.61, 28.91], [-6.69, 3.96, 28.83], [-7.85, 2.63, 27.0], [-9.45, 1.31, 26.79], [-6.47, 1.29, 26.88], [-5.2, 2.64, 27.03], [-1.99, 2.6, 43.1], [-3.49, 1.26, 43.1], [-0.72, 1.26, 42.98], [-10.75, 2.6, 42.96], [-0.6, 1.26, 41.15], [-2.18, 2.6, 41.07], [-10.68, 2.6, 41.03], [-3.66, 3.94, 40.91], [-10.62, 2.6, 39.1], [-0.74, 1.26, 39.0], [-3.59, 1.26, 39.0], [-2.26, 2.61, 38.91], [-3.51, 1.26, 37.08], [-10.73, 2.6, 36.99], [-2.18, 2.6, 36.99], [-0.85, 3.95, 36.9], [-2.11, 2.6, 35.07], [-3.62, 1.26, 34.98], [-0.78, 1.26, 34.98], [-10.84, 2.61, 34.89], [-0.7, 1.26, 33.06], [-2.22, 2.6, 32.97], [-10.76, 2.6, 32.97], [-9.43, 3.95, 32.88], [-10.7, 2.61, 31.05], [-0.82, 1.26, 30.97], [-3.66, 1.26, 30.98], [-2.32, 2.6, 30.91], [-3.58, 1.26, 29.09], [-10.82, 2.58, 28.82], [-2.26, 2.6, 28.98], [-0.96, 3.96, 28.81], [-2.28, 2.61, 27.12], [-3.81, 1.3, 27.05], [-1.02, 1.28, 26.83], [-11.06, 2.61, 26.82]], "relaxed_positions_A": [[-5.7, 3.07, 7.86], [-3.8, 4.12, 7.3], [-7.59, 5.37, 9.24], [-5.7, 1.34, 9.34], [-5.7, 2.7, 11.25], [-7.59, 4.05, 11.2], [-3.8, 5.37, 13.12], [-5.7, 1.34, 13.12], [-5.7, 2.69, 15.01], [-3.8, 4.03, 15.01], [-7.6, 0.0, 16.91], [-5.7, 1.34, 16.91], [-5.7, 2.69, 18.81], [-7.6, 4.03, 18.81], [-7.57, 0.03, 20.66], [-5.67, 1.35, 20.74], [-5.72, 2.71, 22.66], [-7.62, 3.98, 22.5], [-7.71, 0.21, 24.06], [-5.85, 1.35, 24.54], [-1.9, 3.07, 7.86], [-0.0, 4.12, 7.3], [-3.8, 5.37, 9.24], [-1.9, 1.34, 9.34], [-1.9, 2.7, 11.25], [-3.8, 4.05, 11.2], [0.0, 5.37, 13.12], [-1.9, 1.34, 13.12], [-1.9, 2.69, 15.01], [0.0, 4.03, 15.01], [-3.8, 0.0, 16.91], [-1.9, 1.34, 16.91], [-1.9, 2.69, 18.81], [-3.8, 4.03, 18.81], [-3.79, 5.34, 20.75], [-1.92, 1.37, 20.75], [-1.85, 2.68, 22.72], [-3.8, 4.01, 22.71], [-3.86, 0.23, 24.4], [-1.82, 1.29, 24.56], [-9.5, 3.07, 7.86], [-7.6, 4.12, 7.3], [-11.39, 5.37, 9.24], [-9.49, 1.34, 9.34], [-9.49, 2.7, 11.25], [-11.39, 4.05, 11.2], [-7.6, 5.37, 13.12], [-9.49, 1.34, 13.12], [-9.49, 2.69, 15.01], [-7.6, 4.03, 15.01], [0.0, 0.0, 16.91], [-9.49, 1.34, 16.91], [-9.49, 2.69, 18.81], [0.0, 4.03, 18.81], [-0.04, 5.37, 20.73], [-9.51, 1.31, 20.64], [-9.56, 2.68, 22.48], [-11.39, 4.05, 22.65], [-11.22, 0.06, 24.52], [-9.46, 1.49, 24.39], [-7.7, 5.29, 43.07], [-9.2, 3.95, 43.08], [-6.42, 3.95, 42.96], [-5.07, 5.29, 42.93], [-6.31, 3.95, 41.13], [-7.89, 5.29, 41.04], [-4.99, 5.29, 41.0], [-9.37, 1.26, 40.89], [-4.93, 5.29, 39.07], [-6.45, 3.95, 38.98], [-9.3, 3.95, 38.98], [-7.97, 5.29, 38.89], [-9.22, 3.95, 37.06], [-5.04, 5.29, 36.97], [-7.89, 5.29, 36.97], [-6.56, 1.27, 36.88], [-7.82, 5.29, 35.05], [-9.33, 3.95, 34.96], [-6.49, 3.95, 34.96], [-5.16, 5.29, 34.86], [-6.41, 3.95, 33.04], [-7.93, 5.29, 32.95], [-5.08, 5.29, 32.95], [-3.75, 1.27, 32.85], [-5.0, 5.29, 31.03], [-6.54, 3.95, 30.97], [-9.37, 3.95, 30.92], [-8.05, 5.3, 30.8], [-9.31, 3.95, 28.99], [-5.1, 5.31, 28.92], [-7.97, 5.3, 28.87], [-6.65, 1.26, 28.77], [-7.85, 5.3, 26.91], [-9.46, 3.9, 26.82], [-6.47, 3.96, 26.98], [-5.17, 5.28, 26.9], [-2.0, 5.29, 43.07], [-3.5, 3.95, 43.08], [-0.73, 3.95, 42.96], [-10.76, 5.29, 42.93], [-0.61, 3.95, 41.13], [-2.2, 5.29, 41.04], [-10.69, 5.29, 41.0], [-3.68, 1.26, 40.89], [-10.63, 5.29, 39.07], [-0.75, 3.95, 38.98], [-3.6, 3.95, 38.98], [-2.27, 5.29, 38.89], [-3.53, 3.95, 37.06], [-10.74, 5.29, 36.97], [-2.2, 5.29, 36.97], [-0.87, 1.27, 36.88], [-2.12, 5.29, 35.05], [-3.64, 3.95, 34.96], [-0.79, 3.95, 34.96], [-10.85, 5.29, 34.86], [-0.71, 3.95, 33.04], [-2.23, 5.29, 32.95], [-10.78, 5.29, 32.95], [-9.45, 1.27, 32.85], [-10.7, 5.29, 31.02], [-0.83, 3.95, 30.99], [-3.66, 3.95, 30.96], [-2.33, 5.29, 30.87], [-3.58, 3.94, 29.08], [-10.82, 5.3, 28.92], [-2.27, 5.29, 28.94], [-0.92, 1.24, 28.76], [-2.29, 5.28, 27.04], [-3.78, 3.93, 27.04], [-0.92, 3.93, 26.95], [-11.08, 5.25, 26.53], [-7.7, 2.61, 43.07], [-9.2, 1.27, 43.08], [-6.42, 1.26, 42.96], [-5.07, 2.6, 42.93], [-6.31, 1.26, 41.13], [-7.89, 2.61, 41.04], [-4.99, 2.6, 41.0], [-9.37, 3.95, 40.89], [-4.93, 2.6, 39.07], [-6.45, 1.27, 38.98], [-9.3, 1.26, 38.98], [-7.97, 2.61, 38.89], [-9.22, 1.26, 37.06], [-5.04, 2.61, 36.97], [-7.89, 2.61, 36.97], [-6.56, 3.95, 36.88], [-7.82, 2.6, 35.05], [-9.33, 1.27, 34.96], [-6.49, 1.26, 34.96], [-5.16, 2.61, 34.86], [-6.41, 1.26, 33.04], [-7.93, 2.61, 32.95], [-5.08, 2.61, 32.95], [-3.75, 3.95, 32.85], [-5.0, 2.61, 31.04], [-6.53, 1.26, 30.93], [-9.37, 1.27, 30.92], [-8.05, 2.61, 30.82], [-9.3, 1.27, 28.98], [-5.11, 2.6, 28.96], [-7.96, 2.61, 28.89], [-6.67, 3.97, 28.81], [-7.83, 2.63, 26.99], [-9.44, 1.32, 26.83], [-6.46, 1.3, 26.85], [-5.19, 2.65, 27.02], [-2.0, 2.61, 43.07], [-3.5, 1.27, 43.08], [-0.73, 1.26, 42.96], [-10.76, 2.6, 42.93], [-0.61, 1.26, 41.13], [-2.2, 2.61, 41.04], [-10.69, 2.6, 41.0], [-3.68, 3.95, 40.89], [-10.63, 2.6, 39.07], [-0.75, 1.27, 38.98], [-3.6, 1.26, 38.98], [-2.27, 2.61, 38.89], [-3.53, 1.26, 37.06], [-10.74, 2.61, 36.97], [-2.2, 2.61, 36.97], [-0.87, 3.95, 36.88], [-2.12, 2.6, 35.05], [-3.64, 1.27, 34.96], [-0.79, 1.26, 34.96], [-10.85, 2.61, 34.86], [-0.71, 1.26, 33.04], [-2.23, 2.61, 32.95], [-10.78, 2.61, 32.95], [-9.45, 3.95, 32.85], [-10.7, 2.61, 31.03], [-0.82, 1.26, 30.96], [-3.66, 1.26, 30.96], [-2.33, 2.6, 30.89], [-3.58, 1.26, 29.07], [-10.81, 2.59, 28.83], [-2.25, 2.6, 28.97], [-0.95, 3.96, 28.8], [-2.26, 2.62, 27.11], [-3.79, 1.3, 27.07], [-1.01, 1.28, 26.81], [-11.06, 2.61, 26.82]], "largest_force_eV_per_A": 0.022}, "run_times": ["structure search with the learned potential PET-MAD and D3 (204 atoms): 317 s on 16 vCPUs (Intel Xeon).", "r²SCAN+rVV10 potentials and edges of a bulk crystal in our DFT code, 2 runs (2 to 4 atoms): 4 to 6 s each on 16 vCPUs (AMD EPYC).", "HSE06 band edges of a bulk crystal in our DFT code, 2 runs (2 to 4 atoms): 6 to 9 s each on 16 vCPUs (AMD EPYC, Intel Xeon).", "r²SCAN+rVV10 relaxation of a slab in our DFT code, 3 runs (60 to 204 atoms): 52 to 791 s each on 16 vCPUs (Intel Xeon).", "r²SCAN+rVV10 single point of a slab in our DFT code, 3 runs (60 to 204 atoms): 35 to 393 s each on 16 vCPUs (AMD EPYC, Intel Xeon)."]}